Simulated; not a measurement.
{"formula": "Sr2TiS8O28", "space_group": "P2_1/c", "property": "effective masses", "method": {"name": "r²SCAN without spin–orbit coupling or phonons, as the bare bands' conductivity masses, averaged over each edge's carriers at 300 K", "program": "The DFT code and BoltzTraP2 26.3.1"}, "notes": ["A carrier's mass is the harmonic mean over directions.", "The distance to the next band is the least at one k-point, among the states within 0.1 eV of the edge.", "A density-of-states mass gives the effective density of states at 300 K, and can lie under the conductivity mass where a band isn't parabolic.", "Values are capped at 50 mₑ. A heavier mass is only rough, and the interpolation's noise can make it far too light.", "The remaining notes are on the crystal's structure and ground state.", "The gap in r²SCAN is typically 20 to 30% too narrow, by our tests."], "caution": "Some of these results are doubtful; see the notes after them.", "structure": {"cell": {"a": 6.975, "b": 13.24, "c": 13.461, "beta": 113.69}, "sites": [["Sr", "4e", 0.354, 0.135, 0.6572], ["Ti", "2a", 0, 0, 0], ["S", "4e", 0.1129, 0.7264, 0.5909], ["S", "4e", 0.1857, 0.5267, 0.8951], ["S", "4e", 0.2775, 0.0864, 0.2357], ["S", "4e", 0.2919, 0.1535, 0.9383], ["O", "4e", 0.0234, 0.6925, 0.0168], ["O", "4e", 0.0367, 0.0409, 0.66], ["O", "4e", 0.0592, 0.193, 0.86], ["O", "4e", 0.0994, 0.0268, 0.1537], ["O", "4e", 0.1295, 0.6328, 0.5316], ["O", "4e", 0.2265, 0.0841, 0.339], ["O", "4e", 0.2607, 0.1909, 0.2058], ["O", "4e", 0.2467, 0.0617, 0.9916], ["O", "4e", 0.2616, 0.0046, 0.5063], ["O", "4e", 0.31, 0.6009, 0.8695], ["O", "4e", 0.2973, 0.7428, 0.6862], ["O", "4e", 0.3801, 0.126, 0.8634], ["O", "4e", 0.3933, 0.2298, 0.0169], ["O", "4e", 0.4726, 0.0368, 0.2568]], "relaxed_in": "r²SCAN", "starting_structure": "a guess, made by putting other elements into another crystal's structure, and relaxing or resizing it with learned potentials"}, "values": {"electron_mass_mₑ": "over 50", "electron_masses_by_direction_mₑ": {"at 16° from [10−1]": "over 50", "across that direction": "over 50"}, "electron_density_of_states_mass_mₑ": 25, "effective_density_of_conduction_states_at_300_K_per_cm3": 3.1e+21, "conduction_bottom_at": "Γ", "distance_to_the_next_conduction_band_eV": 0.0, "hole_mass_mₑ": 13, "hole_masses_by_direction_mₑ": {"along a": 4.3, "normal to the ab plane": "over 50", "along b": "over 50"}, "hole_density_of_states_mass_mₑ": 13, "effective_density_of_valence_states_at_300_K_per_cm3": 1.2e+21, "valence_top_at": "Γ", "distance_to_the_next_valence_band_eV": 0.0}, "ground_state": {"method": "r²SCAN", "program": "dft", "energy_above_hull_meV_per_atom": 0, "magnetic_order": "none"}, "notes_on_the_results": {"notes": ["Electrons, whose edge lies at Γ: 6100 mₑ at 16° from [10−1] and 4000 across that direction, with a harmonic mean of 4500. Their density-of-states mass, with all bands and valleys, is 25.0 mₑ. At the edge's own wavevector, the next band lies 0.01 eV higher. Among the states within 0.1 eV of the edge, that vertical distance falls to zero.", "Holes, whose edge lies at Γ: 4.30 mₑ along a, over 2100 normal to the ab plane and over 2100 along b, with a harmonic mean of 12.9. Their density-of-states mass, with all bands and valleys, is 12.9 mₑ. Two bands meet at the edge, to within 5 meV.", "A check of the slopes at some points suggests that the interpolation makes the electrons about 11% too heavy."], "on_the_method": {"known_error": "We have no test on bands as narrow as its electrons' and holes', whose masses depend strongly on the functional, and whose real carriers often hop as small polarons."}}, "run_times": {"this_property": ["r²SCAN single point with band energies, 6 runs (78 atoms, 12 k-points): from 14 s (bands at 1 k-point) to 2.5 min (bands at 320 k-points) on 16 vCPUs, summing to 7.5 min.", "BoltzTraP2, band interpolation and Boltzmann transport (78 atoms, 10 bands, 74 irreducible k-points): 4 s on 4 vCPUs (Intel Xeon).", "Together these used 2.0 vCPU-hours."]}}